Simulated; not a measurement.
{"series": "On CoCl₂(10-14) with one added CoCl₂ unit, one Co atom takes one py after another", "what_changes": "their number", "about": "These values are gathered from the members' own records, and the series may have further members that aren't given here. A pair of members is compared in the methods that have both. The methods disagree on it if two put it in opposite orders, each by more than any stated margin, and it's otherwise too close to tell if one is within that margin. Signs are counted likewise. A percentage is null where the mean size is within the margin. Agreement between methods doesn't show that they're right.", "quantities": [{"quantity": "the energy to take up the last ligand, in eV", "methods_and_checks": ["A model of a step in thermal atomic layer etching. Materials and reagents are varied systematically, so this pair needn't be a known or workable etch. Each value is the energy of its equation's right side less the left, so a large positive one is a very unfavourable step. What isn't in square brackets is a gas. Each gas is the one written molecule, though some would condense or form dimers, as those of Al and Ga do strongly. Plane-wave PAW DFT, with no zero-point terms. Learned potentials proposed the structures, r²SCAN+rVV10 converged them, and any other method is a single point on those. RPBE has no dispersion term, so can put a state that dispersion binds, as it does a large adsorbed molecule, far too high. This sort of step hasn't been checked against measurements on surfaces. With two or more ligands on the atom, one search alone can miss a far lower form. "], "members": [{"member": "1", "note": "[surface] + pyridine → [Co with 1 py]. It starts from a rebuilt surface, 0.15 eV below the prepared one in r²SCAN+rVV10, in which the Co atom has moved 2.9 Å and has 4 Cl as neighbours. py is pyridine. HSE06-D3(BJ) and rev-vdW-DF2 are less sure here.", "r²SCAN+rVV10": -2.03, "HSE06-D3(BJ)": -2.13, "rev-vdW-DF2": -1.76, "RPBE": -0.97, "ωB97M-V": -2.21}, {"member": "2", "note": "[Co with 1 py] + pyridine → [Co with 2 py]. It starts from a rebuilt surface, 0.15 eV below the prepared one in r²SCAN+rVV10, in which the Co atom has moved 2.9 Å and has 4 Cl as neighbours. With 2 py, a form with a ligand on a neighbouring atom may lie lower. py is pyridine. HSE06-D3(BJ) and rev-vdW-DF2 are less sure here.", "r²SCAN+rVV10": -0.82, "HSE06-D3(BJ)": -0.76, "rev-vdW-DF2": -0.7, "RPBE": -0.23, "ωB97M-V": -0.84}], "agreement": {"margin": 0.03, "all methods but RPBE": {"on_each_member's_sign": {"agree": 2, "disagree": 0}, "on_each_pair's_order": {"agree": 1, "disagree": 0}}, "all methods": {"on_each_member's_sign": {"agree": 2, "disagree": 0}, "on_each_pair's_order": {"agree": 1, "disagree": 0}}, "HSE06-D3(BJ) against r²SCAN+rVV10": {"on_each_member's_sign": {"agree": 2, "disagree": 0}, "on_each_pair's_order": {"agree": 1, "disagree": 0}, "mean_difference": -0.02, "mean_absolute_difference_as_percent_of_the_mean_size": 5.6, "mean_absolute_difference_in_changes_between_members_as_percent_of_their_mean_size": 13.2}, "rev-vdW-DF2 against r²SCAN+rVV10": {"on_each_member's_sign": {"agree": 2, "disagree": 0}, "on_each_pair's_order": {"agree": 1, "disagree": 0}, "mean_difference": 0.195, "mean_absolute_difference_as_percent_of_the_mean_size": 13.7, "mean_absolute_difference_in_changes_between_members_as_percent_of_their_mean_size": 12.4}, "ωB97M-V against r²SCAN+rVV10": {"on_each_member's_sign": {"agree": 2, "disagree": 0}, "on_each_pair's_order": {"agree": 1, "disagree": 0}, "mean_difference": -0.1, "mean_absolute_difference_as_percent_of_the_mean_size": 7.0, "mean_absolute_difference_in_changes_between_members_as_percent_of_their_mean_size": 13.2}, "RPBE against r²SCAN+rVV10": {"on_each_member's_sign": {"agree": 2, "disagree": 0}, "on_each_pair's_order": {"agree": 1, "disagree": 0}, "mean_difference": 0.825, "mean_absolute_difference_as_percent_of_the_mean_size": 57.9, "mean_absolute_difference_in_changes_between_members_as_percent_of_their_mean_size": 38.8}}}, {"quantity": "the energy for the atom to leave with its ligands, in eV", "methods_and_checks": ["A model of a step in thermal atomic layer etching. Materials and reagents are varied systematically, so this pair needn't be a known or workable etch. Each value is the energy of its equation's right side less the left, so a large positive one is a very unfavourable step. What isn't in square brackets is a gas. Each gas is the one written molecule, though some would condense or form dimers, as those of Al and Ga do strongly. Plane-wave PAW DFT, with no zero-point terms. Learned potentials proposed the structures, r²SCAN+rVV10 converged them, and any other method is a single point on those. RPBE has no dispersion term, so can put a state that dispersion binds, as it does a large adsorbed molecule, far too high. This sort of step hasn't been checked against measurements on surfaces. With two or more ligands on the atom, one search alone can miss a far lower form. "], "members": [{"member": "1", "note": "[Co with 1 py] → [vacancy] + CoCl₂(py). It starts from a rebuilt surface, 0.15 eV below the prepared one in r²SCAN+rVV10, in which the Co atom has moved 2.9 Å and has 4 Cl as neighbours. HSE06-D3(BJ) and rev-vdW-DF2 are less sure here.", "r²SCAN+rVV10": 2.17, "HSE06-D3(BJ)": 2.13, "rev-vdW-DF2": 1.87, "RPBE": 0.37, "ωB97M-V": 2.2}, {"member": "2", "note": "[Co with 2 py] → [vacancy] + CoCl₂(py)₂. It starts from a rebuilt surface, 0.15 eV below the prepared one in r²SCAN+rVV10, in which the Co atom has moved 2.9 Å and has 4 Cl as neighbours. With 2 py, a form with a ligand on a neighbouring atom may lie lower. HSE06-D3(BJ) and rev-vdW-DF2 are less sure here.", "r²SCAN+rVV10": 1.68, "HSE06-D3(BJ)": 1.66, "rev-vdW-DF2": 1.44, "RPBE": -0.15, "ωB97M-V": 1.81}], "agreement": {"margin": 0.03, "all methods but RPBE": {"on_each_member's_sign": {"agree": 2, "disagree": 0}, "on_each_pair's_order": {"agree": 1, "disagree": 0}}, "all methods": {"on_each_member's_sign": {"agree": 1, "disagree": 1}, "on_each_pair's_order": {"agree": 1, "disagree": 0}}, "HSE06-D3(BJ) against r²SCAN+rVV10": {"on_each_member's_sign": {"agree": 2, "disagree": 0}, "on_each_pair's_order": {"agree": 1, "disagree": 0}, "mean_difference": -0.03, "mean_absolute_difference_as_percent_of_the_mean_size": 1.6, "mean_absolute_difference_in_changes_between_members_as_percent_of_their_mean_size": 4.1}, "rev-vdW-DF2 against r²SCAN+rVV10": {"on_each_member's_sign": {"agree": 2, "disagree": 0}, "on_each_pair's_order": {"agree": 1, "disagree": 0}, "mean_difference": -0.27, "mean_absolute_difference_as_percent_of_the_mean_size": 14.0, "mean_absolute_difference_in_changes_between_members_as_percent_of_their_mean_size": 12.2}, "ωB97M-V against r²SCAN+rVV10": {"on_each_member's_sign": {"agree": 2, "disagree": 0}, "on_each_pair's_order": {"agree": 1, "disagree": 0}, "mean_difference": 0.08, "mean_absolute_difference_as_percent_of_the_mean_size": 4.2, "mean_absolute_difference_in_changes_between_members_as_percent_of_their_mean_size": 20.4}, "RPBE against r²SCAN+rVV10": {"on_each_member's_sign": {"agree": 1, "disagree": 1}, "on_each_pair's_order": {"agree": 1, "disagree": 0}, "mean_difference": -1.81, "mean_absolute_difference_as_percent_of_the_mean_size": 94.3, "mean_absolute_difference_in_changes_between_members_as_percent_of_their_mean_size": 6.1}}}, {"quantity": "the energy of the whole removal from this site, in eV", "methods_and_checks": ["A model of a step in thermal atomic layer etching. Materials and reagents are varied systematically, so this pair needn't be a known or workable etch. Each value is the energy of its equation's right side less the left, so a large positive one is a very unfavourable step. What isn't in square brackets is a gas. Each gas is the one written molecule, though some would condense or form dimers, as those of Al and Ga do strongly. Plane-wave PAW DFT, with no zero-point terms. Learned potentials proposed the structures, r²SCAN+rVV10 converged them, and any other method is a single point on those. RPBE has no dispersion term, so can put a state that dispersion binds, as it does a large adsorbed molecule, far too high. This sort of step hasn't been checked against measurements on surfaces. With two or more ligands on the atom, one search alone can miss a far lower form. "], "members": [{"member": "1", "note": "[surface] + pyridine → [vacancy] + CoCl₂(py). It starts from a rebuilt surface, 0.15 eV below the prepared one in r²SCAN+rVV10, in which the Co atom has moved 2.9 Å and has 4 Cl as neighbours. HSE06-D3(BJ) and rev-vdW-DF2 are less sure here.", "r²SCAN+rVV10": 0.14, "HSE06-D3(BJ)": 0.0, "rev-vdW-DF2": 0.12, "RPBE": -0.61, "ωB97M-V": -0.01}, {"member": "2", "note": "[surface] + 2 pyridine → [vacancy] + CoCl₂(py)₂. It starts from a rebuilt surface, 0.15 eV below the prepared one in r²SCAN+rVV10, in which the Co atom has moved 2.9 Å and has 4 Cl as neighbours. HSE06-D3(BJ) and rev-vdW-DF2 are less sure here.", "r²SCAN+rVV10": -1.17, "HSE06-D3(BJ)": -1.24, "rev-vdW-DF2": -1.02, "RPBE": -1.36, "ωB97M-V": -1.24}], "agreement": {"margin": 0.03, "all methods but RPBE": {"on_each_member's_sign": {"agree": 1, "disagree": 0, "too_close_to_tell": 1}, "on_each_pair's_order": {"agree": 1, "disagree": 0}}, "all methods": {"on_each_member's_sign": {"agree": 1, "disagree": 1}, "on_each_pair's_order": {"agree": 1, "disagree": 0}}, "HSE06-D3(BJ) against r²SCAN+rVV10": {"on_each_member's_sign": {"agree": 1, "disagree": 0, "too_close_to_tell": 1}, "on_each_pair's_order": {"agree": 1, "disagree": 0}, "mean_difference": -0.105, "mean_absolute_difference_as_percent_of_the_mean_size": 16.0, "mean_absolute_difference_in_changes_between_members_as_percent_of_their_mean_size": 5.3}, "rev-vdW-DF2 against r²SCAN+rVV10": {"on_each_member's_sign": {"agree": 2, "disagree": 0}, "on_each_pair's_order": {"agree": 1, "disagree": 0}, "mean_difference": 0.065, "mean_absolute_difference_as_percent_of_the_mean_size": 13.0, "mean_absolute_difference_in_changes_between_members_as_percent_of_their_mean_size": 13.0}, "ωB97M-V against r²SCAN+rVV10": {"on_each_member's_sign": {"agree": 1, "disagree": 0, "too_close_to_tell": 1}, "on_each_pair's_order": {"agree": 1, "disagree": 0}, "mean_difference": -0.11, "mean_absolute_difference_as_percent_of_the_mean_size": 16.8, "mean_absolute_difference_in_changes_between_members_as_percent_of_their_mean_size": 6.1}, "RPBE against r²SCAN+rVV10": {"on_each_member's_sign": {"agree": 1, "disagree": 1}, "on_each_pair's_order": {"agree": 1, "disagree": 0}, "mean_difference": -0.47, "mean_absolute_difference_as_percent_of_the_mean_size": 71.8, "mean_absolute_difference_in_changes_between_members_as_percent_of_their_mean_size": 42.7}}}, {"quantity": "the energy of the whole removal from the bulk crystal, in eV", "methods_and_checks": ["A model of a step in thermal atomic layer etching. Materials and reagents are varied systematically, so this pair needn't be a known or workable etch. Each value is the energy of its equation's right side less the left, so a large positive one is a very unfavourable step. What isn't in square brackets is a gas. Each gas is the one written molecule, though some would condense or form dimers, as those of Al and Ga do strongly. Plane-wave PAW DFT, with no zero-point terms. Learned potentials proposed the structures, r²SCAN+rVV10 converged them, and any other method is a single point on those. RPBE has no dispersion term, so can put a state that dispersion binds, as it does a large adsorbed molecule, far too high. This sort of step hasn't been checked against measurements on surfaces. With two or more ligands on the atom, one search alone can miss a far lower form. "], "members": [{"member": "1", "note": "[Co's share of the crystal] + pyridine → CoCl₂(py).", "r²SCAN+rVV10": 0.88, "HSE06-D3(BJ)": 0.97, "rev-vdW-DF2": 0.57, "RPBE": -0.21, "ωB97M-V": 1.03}, {"member": "2", "note": "[Co's share of the crystal] + 2 pyridine → CoCl₂(py)₂.", "r²SCAN+rVV10": -0.43, "HSE06-D3(BJ)": -0.27, "rev-vdW-DF2": -0.57, "RPBE": -0.96, "ωB97M-V": -0.2}], "agreement": {"margin": 0.03, "all methods but RPBE": {"on_each_member's_sign": {"agree": 2, "disagree": 0}, "on_each_pair's_order": {"agree": 1, "disagree": 0}}, "all methods": {"on_each_member's_sign": {"agree": 1, "disagree": 1}, "on_each_pair's_order": {"agree": 1, "disagree": 0}}, "HSE06-D3(BJ) against r²SCAN+rVV10": {"on_each_member's_sign": {"agree": 2, "disagree": 0}, "on_each_pair's_order": {"agree": 1, "disagree": 0}, "mean_difference": 0.125, "mean_absolute_difference_as_percent_of_the_mean_size": 19.1, "mean_absolute_difference_in_changes_between_members_as_percent_of_their_mean_size": 5.3}, "rev-vdW-DF2 against r²SCAN+rVV10": {"on_each_member's_sign": {"agree": 2, "disagree": 0}, "on_each_pair's_order": {"agree": 1, "disagree": 0}, "mean_difference": -0.225, "mean_absolute_difference_as_percent_of_the_mean_size": 34.4, "mean_absolute_difference_in_changes_between_members_as_percent_of_their_mean_size": 13.0}, "ωB97M-V against r²SCAN+rVV10": {"on_each_member's_sign": {"agree": 2, "disagree": 0}, "on_each_pair's_order": {"agree": 1, "disagree": 0}, "mean_difference": 0.19, "mean_absolute_difference_as_percent_of_the_mean_size": 29.0, "mean_absolute_difference_in_changes_between_members_as_percent_of_their_mean_size": 6.1}, "RPBE against r²SCAN+rVV10": {"on_each_member's_sign": {"agree": 1, "disagree": 1}, "on_each_pair's_order": {"agree": 1, "disagree": 0}, "mean_difference": -0.81, "mean_absolute_difference_as_percent_of_the_mean_size": 123.7, "mean_absolute_difference_in_changes_between_members_as_percent_of_their_mean_size": 42.7}}}]}